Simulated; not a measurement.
{"property": "how strain changes a point defect's energies", "host": "polar orthorhombic HfO2", "formula": "HfO2", "defect": "C on a site of O paired with Ti on a site of Hf", "symbol": "C_O–Ti_Hf", "method": "Plane-wave PAW DFT, in a supercell of 144 sites with one k-point away from Γ, Gaussian smearing of 0.01 eV and no symmetry, at 0 K and without vibrations, dispersion or spin–orbit coupling. Each charge starts from its own lowest site, structure and spin, which a search of many sites, rebonded shapes and random moves had found in r²SCAN and HSE06, without strain and with an older build. HSE06 relaxed the atoms to 0.005 eV/Å without strain, and to 0.01 at each strain of the series. DD-r²SCAN and r²SCAN each moved the atoms again, without strain. Each method has its own lattice and elastic constants, and its cutoff's middle is 510 eV in HSE06, 570 eV in DD-r²SCAN and 570 eV in r²SCAN. DD-r²SCAN is a dielectric-dependent global hybrid on r²SCAN, whose 21.2% of exact exchange is the inverse of r²SCAN's optical permittivity. Each relaxed cell was searched for lower electronic states, with an open shell's net spin held. A strained one starts from the unstrained structure and magnetic order, so another form may come lower under strain. Dipoles come from the stress less the perfect supercell's, averaged over the defect's own symmetry. Charged formation energies have Kumagai and Oba's correction, with r²SCAN's static permittivity and its slope in the strain. Their dipoles take the band edge's own slope, in place of the program's estimated offset.", "known_error": "Against measurements, and as a share of their mean size, HSE06 missed the volumes of 12 dopants in Si, Ge, GaAs and diamond by 20% on average, the pressure shifts of 16 levels in Si, Ge, GaAs and InP by 19%, and the traceless dipoles of 6 defects in Si and diamond by 26%, with every clear sign right. Most of those levels' shifts are largely the band's own. No other host was checked, and so no oxide or nitride.", "definitions": "Strain and stress are positive in tension. The conventional cell's a lies along x and its b in the plane of x and y, and tensors are listed as xx, yy, zz, yz, xz and xy. The elastic dipole is minus the formation energy's slope in the strain, with the atoms' chemical potentials fixed. The relaxation volume is that energy's slope in the pressure, where 1 Å³ is 6.24 meV/GPa. It's the crystal's change of volume at a fixed number of sites. An atom's listed neighbours are only its nearest, and may leave out bonds that are over about a tenth longer. A charged defect's values depend on where its electrons go, and have the Fermi level tied to the valence band's top unless they name the conduction band. Where a strain splits either edge, dipoles and slopes take its mean, while the series takes the highest valence state and the lowest conduction one. Under biaxial strain the crystal is a film on the named plane with a free face, and under uniaxial stress a bar along the named direction with free sides, both by linear elasticity. The values hold only for the printed form and its copies under the host's symmetry. Any form on an unlike site or along an unlike bond wasn't strained, though it can lie close in energy and have slopes of the other sign.", "notes": ["At the charge -3: In the search this pair lay above its separated parts at every Fermi level, so it isn't bound, and would last only while they can't move.", "By the search it can also take the charge -4, +4 and +6, at which it wasn't strained.", "All the methods share a supercell and k-point that needn't have the host's symmetry. Where an unpaired electron has nearly equal orbitals to choose from, that can pick one or turn the dipole."], "host_crystal": {"space_group": "Pca2_1", "a_b_c_Å": {"HSE06": [5.245, 5.034, 5.061], "DD-r²SCAN": [5.226, 5.017, 5.043], "r²SCAN": [5.246, 5.03, 5.059]}, "volume_per_atom_Å3": {"HSE06": 11.14, "DD-r²SCAN": 11.02, "r²SCAN": 11.12}, "bulk_modulus_GPa": {"HSE06": 222, "DD-r²SCAN": 235, "r²SCAN": 223}, "elastic_constants_in_HSE06_GPa": {"C11": 384, "C12": 146, "C13": 108, "C22": 425, "C23": 134, "C33": 416, "C44": 100, "C55": 93, "C66": 137}, "band_gap_eV": {"HSE06": 6.09, "DD-r²SCAN": 6.9, "r²SCAN": 4.94}, "gap_under_pressure_meV_per_GPa": {"HSE06": 8.8, "DD-r²SCAN": 11.3, "r²SCAN": 11.1}, "dipole_to_add_per_unit_charge_for_the_conduction_band_in_HSE06_eV": [-0.1, 2.9, 3.4, 0.0, 0.0, 0.0]}, "states": [{"charge": 2, "net_spin_μB": 0, "structure_in_HSE06": {"point_group_within_0.1_Å": "1", "in_words": "One Ti has 5 O at 1.94 to 2.06 Å, 1 C at 1.95 Å and 1 O at 2.21 Å, and lies 0.39 Å from a site of Hf, which in the perfect crystal has 7 neighbours at a mean 2.15 Å. One C lies between the sites, with 2 O at 1.44 to 1.46 Å, 1 Ti at 1.95 Å and 1 Hf at 2.32 Å. A site of O, which in the perfect crystal has 3 neighbours at a mean 2.10 Å, is empty, with 2 Hf at 2.17 to 2.31 Å and 1 Ti at 2.39 Å from its middle. The host's other largest moves are O by 0.54 Å and O by 0.31 Å.", "nearest_atoms_Å": ["C 0.03 -0.67 0.32", "Ti -0.92 1.03 0.20", "O -1.24 -0.89 -0.33", "O -0.31 -0.45 1.73", "O 0.22 1.93 -1.09", "O -2.24 1.66 1.50", "O -2.42 1.66 -1.05", "O 0.36 2.02 1.45", "Hf 1.81 -2.16 0.27", "Hf 1.49 0.75 -2.45"]}, "Bader_charges_and_volumes_in_HSE06": "Ti +2.17 e and 7.4 Å³; C +0.17 e and 10.0 Å³; the perfect host's Hf +2.78 e and 9.7 Å³; the perfect host's O -1.39 e and 11.9 Å³", "elastic_dipole_eV": {"HSE06": [-0.9, 0.7, 0.4, -4.6, -3.6, -0.8], "DD-r²SCAN": [-1.6, 0.4, 0.1, -4.7, -3.7, -1.2], "r²SCAN": [-1.2, 1.1, 0.5, -4.5, -3.4, -1.2]}, "relaxation_volume_Å3": {"HSE06": 0.0, "DD-r²SCAN": -0.3, "r²SCAN": 0.1}, "relaxation_volume_with_the_Fermi_level_at_the_conduction_band_Å3": {"HSE06": 2.8, "DD-r²SCAN": 3.4, "r²SCAN": 3.6}, "slopes_of_the_formation_energy": {"meV_per_%_of_biaxial_strain": {"(0 0 1)": {"HSE06": 4, "DD-r²SCAN": 13, "r²SCAN": 3}}, "meV_per_%_of_strain_under_uniaxial_stress": {"[1 0 0]": {"HSE06": 11, "DD-r²SCAN": 17, "r²SCAN": 16}}}}, {"charge": -2, "net_spin_μB": 0, "structure_in_HSE06": {"point_group_within_0.1_Å": "1", "in_words": "One Ti has 1 C at 1.84 Å, 4 O at 2.04 to 2.18 Å and 2 O at 2.38 to 2.42 Å, and lies 0.19 Å from a site of Hf, which in the perfect crystal has 7 neighbours at a mean 2.15 Å. One C has 1 Ti at 1.84 Å and 3 Hf at 2.16 to 2.22 Å, and lies on a site of O, which in the perfect crystal has 4 neighbours at a mean 2.18 Å.", "nearest_atoms_Å": ["C 0.65 0.40 0.52", "Ti -0.65 -0.41 -0.51", "O 0.15 -2.08 -1.35", "O -1.29 -1.53 1.11", "O -1.99 0.85 0.59", "Hf -0.36 1.81 1.81", "O -1.73 0.87 -1.91", "Hf 1.86 1.80 -0.67", "Hf 2.23 -0.45 1.82", "O -2.51 -1.55 -1.48", "O 0.92 0.58 -2.08"]}, "Bader_charges_and_volumes_in_HSE06": "Ti +2.16 e and 7.8 Å³; C -1.73 e and 13.6 Å³", "elastic_dipole_eV": {"HSE06": [2.6, 7.6, 8.3, -2.0, -0.5, 3.0], "DD-r²SCAN": [2.6, 8.1, 8.9, -2.1, -0.3, 2.9], "r²SCAN": [2.3, 7.6, 8.4, -1.9, -0.3, 2.8]}, "relaxation_volume_Å3": {"HSE06": 4.4, "DD-r²SCAN": 4.4, "r²SCAN": 4.3}, "relaxation_volume_with_the_Fermi_level_at_the_conduction_band_Å3": {"HSE06": 1.5, "DD-r²SCAN": 0.8, "r²SCAN": 0.7}, "slopes_of_the_formation_energy": {"meV_per_%_of_biaxial_strain": {"(0 0 1)": {"HSE06": -54, "DD-r²SCAN": -54, "r²SCAN": -49}}, "meV_per_%_of_strain_under_uniaxial_stress": {"[1 0 0]": {"HSE06": 10, "DD-r²SCAN": 14, "r²SCAN": 14}}}}, {"charge": -3, "net_spin_μB": 1, "structure_in_HSE06": {"point_group_within_0.04_Å": "1", "in_words": "One Ti has 1 C at 2.02 Å and 5 O at 2.12 to 2.20 Å, and lies 0.22 Å from a site of Hf, which in the perfect crystal has 7 neighbours at a mean 2.15 Å. One C has 1 Ti at 2.02 Å and 3 Hf at 2.08 to 2.13 Å, and lies on a site of O, which in the perfect crystal has 4 neighbours at a mean 2.18 Å. The largest moments, in μB, are 0.87 on Ti.", "nearest_atoms_Å": ["Ti -0.42 0.67 0.63", "C 0.42 -0.66 -0.64", "Hf -0.94 -1.60 -1.90", "Hf 1.57 0.61 -1.89", "O 1.10 1.86 -0.26", "O -0.06 1.68 2.46", "Hf 1.93 -1.60 0.53", "O -1.51 2.33 -0.16", "O 0.64 -0.72 1.97", "O -2.02 -0.31 1.79"]}, "Bader_charges_and_volumes_in_HSE06": "Ti +1.94 e and 8.8 Å³; C -1.92 e and 14.5 Å³", "elastic_dipole_eV": {"HSE06": [9.1, 19.2, 17.9, 0.9, 1.8, 4.4], "DD-r²SCAN": [10.1, 20.4, 19.0, 0.9, 1.8, 4.4], "r²SCAN": [9.2, 18.8, 17.7, 0.8, 1.7, 4.5]}, "relaxation_volume_Å3": {"HSE06": 10.8, "DD-r²SCAN": 11.1, "r²SCAN": 10.8}, "relaxation_volume_with_the_Fermi_level_at_the_conduction_band_Å3": {"HSE06": 6.6, "DD-r²SCAN": 5.7, "r²SCAN": 5.4}, "slopes_of_the_formation_energy": {"meV_per_%_of_biaxial_strain": {"(0 0 1)": {"HSE06": -179, "DD-r²SCAN": -191, "r²SCAN": -173}}, "meV_per_%_of_strain_under_uniaxial_stress": {"[1 0 0]": {"HSE06": -5, "DD-r²SCAN": -5, "r²SCAN": -4}}}}], "levels": [{"transition": "(+2/-2)", "notes": ["These charges' lowest forms are different centres, on unlike sites, along unlike axes or with their parts exchanged. So this level and its shifts hold only if the defect can move from one to the other."], "above_the_valence_band_eV": {"HSE06": 3.33, "DD-r²SCAN": 3.71, "r²SCAN": 2.46}, "growth_of_its_distance_from_the_valence_band_meV_per_GPa": {"HSE06": 7, "DD-r²SCAN": 7, "r²SCAN": 7}, "growth_of_its_distance_from_the_conduction_band_meV_per_GPa": {"HSE06": 2, "DD-r²SCAN": 4, "r²SCAN": 4}}, {"transition": "(-2/-3)", "notes": ["These charges' lowest forms are different centres, on unlike sites, along unlike axes or with their parts exchanged. So this level and its shifts hold only if the defect can move from one to the other."], "above_the_valence_band_eV": {"HSE06": 4.96, "DD-r²SCAN": 5.36, "r²SCAN": 4.38}, "growth_of_its_distance_from_the_valence_band_meV_per_GPa": {"HSE06": 40, "DD-r²SCAN": 42, "r²SCAN": 40}, "growth_of_its_distance_from_the_conduction_band_meV_per_GPa": {"HSE06": -32, "DD-r²SCAN": -31, "r²SCAN": -29}}], "agreement_of_the_methods": "Each of the defect's volumes and slopes has 3 methods. Of the 14 that aren't close to zero, they agree on every sign, and their range is a median 14% of the largest size. They agree on the order of the charges' volumes.", "series_in_HSE06": {"hydrostatic_pressure": {"volume_change_%": [-1.5, 0.0, 1.5], "pressure_GPa": [3.48, 0.0, -3.15], "band_gap_eV": [6.121, 6.085, 6.062], "charge_+2": {"change_in_formation_energy_meV": [-7, 0, -11], "the_same_at_the_conduction_band_meV": [64, 0, -58], "mean_distance_from_Ti_to_its_5_nearest_O_Å": [1.995, 2.003, 2.011], "mean_distance_from_C_to_its_2_nearest_O_Å": [1.447, 1.448, 1.448]}, "charge_-2": {"change_in_formation_energy_meV": [88, 0, -97], "mean_distance_from_Ti_to_its_1_nearest_C_Å": [1.837, 1.838, 1.843], "mean_distance_from_C_to_its_1_nearest_Ti_Å": [1.837, 1.838, 1.843]}, "charge_-3": {"change_in_formation_energy_meV": [231, 0, -221], "mean_distance_from_Ti_to_its_1_nearest_C_Å": [2.013, 2.016, 2.019], "mean_distance_from_C_to_its_1_nearest_Ti_Å": [2.013, 2.016, 2.019]}, "(+2/-2)_between_different_centres_above_the_valence_band_eV": [3.356, 3.332, 3.31], "(-2/-3)_between_different_centres_above_the_valence_band_eV": [5.099, 4.956, 4.831]}, "biaxial_strain_on_(0 0 1)": {"strain_%": [-2.0, -1.0, 0.0, 1.0, 2.0], "stress_GPa": [-10.51, -5.04, 0.0, 4.52, 8.34], "volume_change_per_unit_strain": 1.42, "band_gap_eV": [6.093, 6.098, 6.085, 6.081, 6.102], "rise_of_the_valence_top_beyond_its_mean_slope_meV": [17, -2, 0, -3, -18], "charge_+2": {"change_in_formation_energy_meV": [-10, -17, 0, -9, -50], "the_same_at_the_conduction_band_meV": [5, 8, 0, -18, -17], "mean_distance_from_Ti_to_its_5_nearest_O_Å": [1.985, 1.994, 2.003, 2.012, 2.02], "mean_distance_from_C_to_its_2_nearest_O_Å": [1.447, 1.448, 1.448, 1.448, 1.446]}, "charge_-2": {"change_in_formation_energy_meV": [14, 42, 0, -70, -164], "mean_distance_from_Ti_to_its_1_nearest_C_Å": [1.842, 1.84, 1.838, 1.842, 1.848], "mean_distance_from_C_to_its_1_nearest_Ti_Å": [1.842, 1.84, 1.838, 1.842, 1.848]}, "charge_-3": {"change_in_formation_energy_meV": [264, 175, 0, -183, -358], "mean_distance_from_Ti_to_its_1_nearest_C_Å": [2.018, 2.015, 2.016, 2.016, 2.017], "mean_distance_from_C_to_its_1_nearest_Ti_Å": [2.018, 2.015, 2.016, 2.016, 2.017]}, "(+2/-2)_between_different_centres_above_the_valence_band_eV": [3.338, 3.346, 3.332, 3.316, 3.303], "(-2/-3)_between_different_centres_above_the_valence_band_eV": [5.206, 5.088, 4.956, 4.843, 4.761]}, "uniaxial_stress_along_[1 0 0]": {"strain_%": [-1.0, 0.0, 1.0], "stress_GPa": [-3.36, 0.0, 3.11], "volume_change_per_unit_strain": 0.54, "band_gap_eV": [6.071, 6.085, 6.102], "charge_+2": {"change_in_formation_energy_meV": [-14, 0, 8], "the_same_at_the_conduction_band_meV": [-43, 0, 41], "mean_distance_from_Ti_to_its_5_nearest_O_Å": [2.0, 2.003, 2.006], "mean_distance_from_C_to_its_2_nearest_O_Å": [1.448, 1.448, 1.447]}, "charge_-2": {"change_in_formation_energy_meV": [-16, 0, 2], "mean_distance_from_Ti_to_its_1_nearest_C_Å": [1.838, 1.838, 1.841], "mean_distance_from_C_to_its_1_nearest_Ti_Å": [1.838, 1.838, 1.841]}, "charge_-3": {"change_in_formation_energy_meV": [2, 0, -9], "mean_distance_from_Ti_to_its_1_nearest_C_Å": [2.018, 2.016, 2.013], "mean_distance_from_C_to_its_1_nearest_Ti_Å": [2.018, 2.016, 2.013]}, "(+2/-2)_between_different_centres_above_the_valence_band_eV": [3.331, 3.332, 3.33], "(-2/-3)_between_different_centres_above_the_valence_band_eV": [4.974, 4.956, 4.945]}}, "run_times": ["HSE06 relaxation and search for lower states of the perfect supercell, in the DFT code (144 atoms): 43 s on one H200.", "HSE06 relaxation and search for lower states, in the DFT code, 3 runs (144 atoms): 51 to 73 s each on one H100.", "HSE06 relaxations and searches for lower states under strain of the perfect supercell, in the DFT code, 3 runs (144 atoms): 71 to 142 s each on one H200.", "HSE06 relaxations and searches for lower states under strain, in the DFT code, 3 runs (144 atoms): 368 to 435 s each on one H100.", "DD-r²SCAN relaxation and search for lower states of the perfect supercell, in the DFT code (144 atoms): 57 s on one H100.", "DD-r²SCAN relaxation and search for lower states, in the DFT code, 3 runs (144 atoms): 79 to 100 s each on one H100.", "r²SCAN relaxation and search for lower states of the perfect supercell, in the DFT code (144 atoms): 171 s on 16 vCPUs (AMD EPYC).", "r²SCAN relaxation and search for lower states, in the DFT code, 3 runs (144 atoms): 369 to 853 s each on 16 vCPUs (Intel Xeon)."]}